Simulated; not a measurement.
{"series": "Pairs of an interstitial O with a defect on a site of C in 4H-SiC, at the charge +2", "what_changes": "the partner", "about": "These values are gathered from the members' own records, and the series may have further members that aren't given here. A pair of members is compared in the methods that have both. The methods disagree on it if two put it in opposite orders, each by more than any stated margin, and it's otherwise too close to tell if one is within that margin. Signs are counted likewise. A percentage is null where the mean size is within the margin. Agreement between methods doesn't show that they're right.", "quantities": [{"quantity": "the relaxation volume with the Fermi level tied to the conduction band's edge, in Å³", "methods_and_checks": ["Plane-wave PAW DFT, from supercells' stresses, with each method on its own lattice. Against measurements, and as a share of their mean size, HSE06 missed the volumes of 12 dopants in Si, Ge, GaAs and diamond by 20% on average, the pressure shifts of 16 levels in Si, Ge, GaAs and InP by 19%, and the traceless dipoles of 6 defects in Si and diamond by 26%, with every clear sign right. Most of those levels' shifts are largely the band's own. No other host was checked, and so no oxide or nitride."], "members": [{"member": "B on a site of C", "HSE06": 12.4, "DD-r²SCAN": 12.6, "r²SCAN": 12.8}, {"member": "O on a site of C", "HSE06": 9.3, "DD-r²SCAN": 9.4, "r²SCAN": 9.7}, {"member": "Si on a site of C", "HSE06": 17.5, "DD-r²SCAN": 18.0, "r²SCAN": 18.3}], "agreement": {"margin": 0.7, "all methods": {"on_each_member's_sign": {"agree": 3, "disagree": 0}, "on_each_pair's_order": {"agree": 3, "disagree": 0}}, "DD-r²SCAN against HSE06": {"on_each_member's_sign": {"agree": 3, "disagree": 0}, "on_each_pair's_order": {"agree": 3, "disagree": 0}, "mean_difference": 0.267, "mean_absolute_difference_as_percent_of_the_mean_size": 2.0, "mean_absolute_difference_in_changes_between_members_as_percent_of_their_mean_size": 4.9}, "r²SCAN against HSE06": {"on_each_member's_sign": {"agree": 3, "disagree": 0}, "on_each_pair's_order": {"agree": 3, "disagree": 0}, "mean_difference": 0.533, "mean_absolute_difference_as_percent_of_the_mean_size": 4.1, "mean_absolute_difference_in_changes_between_members_as_percent_of_their_mean_size": 4.9}}}]}